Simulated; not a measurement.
{"material": "P6₃/m LaBr₃(10-10) on F-43m AlP(111)A", "family": "junctions of semiconductors and insulators", "design": {"substrate": "AlP", "film": "LaBr3", "fit": 1}, "method": "One abrupt interface between two stoichiometric slabs in vacuum, at 0 K, with the film strained to the substrate. Indices are on the axes of each space group's standard setting. Each crystal was relaxed beforehand in r²SCAN+rVV10 in VASP. The learned potential PET-MAD ranked its faces and endings, and with D3 chose the arrangement, and but for magnetic metals and some other magnets set the film's thinning and inner displacements and each slab's far face, which DFT holds as they are. r²SCAN+rVV10 in our DFT code (PAW, 480 eV, dipole correction) relaxed up to 6 Å on each side of the interface, and the same atoms of each slab alone, for up to three pairs of endings. The values are those of the pair with the highest work of separation less the cost of its two cuts, which is the potential's less what the bare slabs gain in DFT. Band edges are those of the unstrained bulk crystals in HSE06, plus any spin–orbit shift from r²SCAN in VASP, lined up by the atoms' potentials in each slab's middle, and followed to the interface along any field there.", "check_against_measurements": {"summary": "The valence offsets were compared with published measurements on 103 pairs, whatever face was measured, and the conduction offsets on 40, many of them derived from measured gaps. They were 0.91 and 0.93 eV off (root mean square). Half of the valence offsets were within 0.38 eV, but 19 missed by over 1 eV, and the worst by 3.9 eV. Sorted afterwards, those with a face that is said to be made neutral by a partly filled plane, or with a warning of a field, did no better than predicting no change, and those with a gap of over 6 eV were about 1.2 eV off. The work and the dipole are unchecked. About a fifth of the library was added after this comparison: most of its magnets, ordered alloys and semimetals, every crystal of over 24 atoms, and those with Pr, Nd or a noble gas.", "properties": {"valence offset": {"bar": "missed, with a mean error in a change of 0.92 eV, against a bar of 0.35 and 1.76 for predicting no change", "least_change_taken_as_resolved": "0.95 eV"}, "conduction offset": {"bar": "missed, with a mean error in a change of 0.70 eV, against a bar of 0.35 and 1.42 for predicting no change", "least_change_taken_as_resolved": "0.95 eV"}}}, "known_limit": "Our DFT code often warns that a k-mesh, which is shifted off Γ, lacks the crystal's symmetry. For 107 bulk crystals with that warning, the HSE06 gaps were within 0.1 eV of VASP's. Its effect on the slabs is untested.", "warnings": ["Nothing tests how far the two crystals would react in time, or whether this interface could be grown. Other faces, endings or oxygen contents can give very different values."], "caution": "Some of these results are doubtful; see the notes after them.", "substrate": {"formula": "AlP", "space_group": "F-43m", "lattice_lengths_A": [5.464, 5.464, 5.464], "face": "(111)A", "cells_in_the_ending": 4, "outer_planes_before_relaxing": "P, Al₄ at 2.4 Å", "on_the_relaxed_bare_face": "each element's outermost atom lies at a depth of 0.0 Å for P and 1.6 Å for Al", "hse06_gap_eV": 2.27, "r2scan_rvv10_gap_without_spin_orbit_coupling_eV": 1.86, "spin_orbit_coupling_included": false, "bare_ionisation_energy_eV": 6.56, "bare_electron_affinity_eV": 4.3}, "film": {"formula": "LaBr3", "space_group": "P6_3/m", "lattice_lengths_A": [7.973, 7.973, 4.515], "face": "(10-10)", "cells_in_the_ending": 1, "outer_planes_before_relaxing": "Br, LaBr at 1.6 Å, Br at 2.1 Å", "on_the_relaxed_bare_face": "each element's outermost atom lies at a depth of 0.0 Å for Br and 1.8 Å for La", "note": "The lattice lengths are the unstrained crystal's, and the bare levels the strained film's.", "hse06_gap_eV": 4.4, "r2scan_rvv10_gap_without_spin_orbit_coupling_eV": 3.61, "spin_orbit_coupling_included": true, "bare_ionisation_energy_eV": 7.66, "bare_electron_affinity_eV": 3.26}, "fit": "3 cells of LaBr₃(10-10) on 8 of AlP(111)A, with [1-210] along [10-1], in 103.4 Å² and 184 atoms; the film is strained by −1.2% and −3.1% in the plane and +2.2% along its normal", "values": {"valence_offset_eV": -1.51, "conduction_offset_eV": 0.63, "work_of_separation_J_per_m2": 0.48, "shortest_distance_across_A": 2.48, "interface_dipole_eV": -0.41, "alignment": "straddling (type I), with the lower conduction edge in AlP and the higher valence edge in AlP"}, "standard_errors": {}, "definitions": {"valence_offset_eV": "The film's valence edge less the substrate's.", "conduction_offset_eV": "The film's conduction edge less the substrate's.", "work_of_separation_J_per_m2": "The energy to part the interface into two relaxed slabs, with the film still strained.", "shortest_distance_across_A": "The shortest distance between an atom of the substrate and one of the film.", "interface_dipole_eV": "How far joining raises the film's levels against the substrate's, from where a common vacuum level puts them."}, "search": ["the learned potential PET-MAD, with D3's dispersion, relaxed 32 placings of 2 pairs of endings, and has a work of separation of 0.58 J/m² for this one", "AlP(111)A is made neutral by a partly filled outer plane, and ends, before relaxing and in 4 cells of its face, in P, Al₄ at 2.4 Å", "LaBr₃ ends, before relaxing and in one cell of its face, in Br, LaBr at 1.6 Å, Br at 2.1 Å"], "other_endings": ["in the same DFT with AlP ending in Al₃, P₄ at 0.8 Å, which ranks 0.09 J/m² behind: valence offset −2.61 eV, conduction offset −0.48 eV, dipole −0.34 eV and work of separation 0.18 J/m², with a bare ionisation energy of 5.39 eV for AlP and Br–Al nearest across (its joined cell's furthest atom, of Al, moved 0.69 Å)"], "bonding": "shortest distance across 2.48 Å (Br–Al, the film's atom first); contacts within 1.17 times their covalent radii and 0.7 Å of both atoms' shortest: Br–Al 1.9 per nm² at 2.48–2.58 Å, La–P 1.9 per nm² at 3.00–3.06 Å", "structure": {"cell_A": [[7.727, 0.0, 0.0], [0.0, 13.383, 0.0], [0.0, 0.0, 56.0]], "symbols": "P P P Al Al Al Al P P P P Al Al Al Al P P P P Al Al Al Al P P P P Al Al Al Al P P P P Al Al Al Al P P P P Al Al Al Al P P P P Al Al Al Al P P P P Al Al Al Al P P P P Al Al Al Al P P P P Al Al Al Al P P P P Al Al Al Al P P P P Al Al Al Al P P P P Al Al Al Al P P P P Al Al Al Al P Br Br La Br Br La Br Br Br Br La Br Br La Br Br Br Br La Br Br La Br Br Br Br La Br Br La Br Br Br Br La Br Br La Br Br Br Br La Br Br La Br Br Br Br La Br Br La Br Br Br Br La Br Br La Br Br Br Br La Br Br La Br Br", "substrate_atoms": 112, "positions_from_the_learned_potential_A": [[3.9, 2.26, 6.75], [5.79, 5.53, 6.75], [7.69, 2.26, 6.75], [4.26, 6.93, 7.75], [1.93, 2.89, 7.75], [7.33, 6.93, 7.75], [5.79, 3.35, 7.71], [5.8, 3.35, 10.09], [0.02, 6.68, 10.07], [1.93, 3.37, 10.06], [3.84, 6.68, 10.06], [1.93, 1.12, 10.86], [3.88, 4.46, 10.85], [5.8, 1.14, 10.85], [7.71, 4.46, 10.85], [0.0, 4.46, 13.23], [5.8, 1.12, 13.23], [3.86, 4.46, 13.23], [1.93, 1.12, 13.23], [3.86, 2.23, 14.01], [5.8, 5.58, 14.01], [0.0, 2.23, 14.01], [1.93, 5.58, 14.01], [1.93, 5.58, 16.38], [0.0, 2.23, 16.38], [5.8, 5.58, 16.38], [3.86, 2.23, 16.38], [5.8, 3.35, 17.17], [0.0, 6.69, 17.17], [1.93, 3.35, 17.17], [3.86, 6.69, 17.17], [3.86, 6.69, 19.53], [1.93, 3.35, 19.53], [0.0, 6.69, 19.53], [5.8, 3.35, 19.53], [0.0, 4.46, 20.32], [5.8, 1.12, 20.32], [3.86, 4.46, 20.32], [1.93, 1.12, 20.32], [1.92, 1.14, 22.81], [3.78, 4.42, 22.69], [5.8, 1.14, 22.73], [0.07, 4.42, 22.68], [1.92, 5.6, 23.6], [7.71, 2.26, 23.65], [5.79, 5.55, 23.04], [3.88, 2.23, 23.62], [3.91, 2.35, 26.11], [5.76, 5.62, 25.26], [7.66, 2.42, 26.18], [1.86, 5.77, 26.06], [7.62, 0.08, 26.56], [1.97, 3.52, 26.73], [7.3, 6.65, 26.67], [5.71, 3.87, 26.75], [5.84, 12.25, 27.76], [0.04, 8.95, 6.75], [1.93, 12.22, 6.75], [3.82, 8.95, 6.75], [0.4, 0.23, 7.75], [5.79, 9.58, 7.75], [3.46, 0.23, 7.75], [1.93, 10.04, 7.71], [1.93, 10.04, 10.09], [3.88, 13.37, 10.07], [5.79, 10.07, 10.06], [7.71, 13.37, 10.06], [5.79, 7.81, 10.86], [0.02, 11.15, 10.85], [1.93, 7.83, 10.85], [3.85, 11.15, 10.85], [3.86, 11.15, 13.23], [1.93, 7.81, 13.23], [0.0, 11.15, 13.23], [5.8, 7.81, 13.23], [0.0, 8.92, 14.01], [1.93, 12.27, 14.01], [3.86, 8.92, 14.01], [5.8, 12.27, 14.01], [5.8, 12.27, 16.38], [3.86, 8.92, 16.38], [1.93, 12.27, 16.38], [0.0, 8.92, 16.38], [1.93, 10.04, 17.17], [3.86, 13.38, 17.17], [5.8, 10.04, 17.17], [0.0, 13.38, 17.17], [0.0, 0.0, 19.53], [5.8, 10.04, 19.53], [3.86, 13.38, 19.53], [1.93, 10.04, 19.53], [3.86, 11.15, 20.32], [1.93, 7.81, 20.32], [0.0, 11.15, 20.32], [5.8, 7.81, 20.32], [5.8, 7.86, 22.63], [0.08, 11.11, 22.7], [1.93, 7.79, 22.73], [3.81, 11.13, 22.68], [5.81, 12.19, 23.16], [3.87, 8.9, 23.47], [1.94, 12.3, 23.56], [0.0, 8.88, 23.51], [7.65, 8.95, 25.93], [1.91, 12.28, 25.99], [3.94, 8.97, 25.87], [5.71, 12.66, 25.45], [4.11, 6.65, 26.56], [5.8, 10.34, 26.32], [3.87, 0.06, 26.81], [1.94, 9.97, 26.57], [5.57, 5.85, 28.3], [0.86, 6.38, 49.25], [5.49, 6.38, 47.74], [7.62, 8.61, 47.46], [2.9, 8.6, 47.07], [0.66, 6.38, 45.47], [3.71, 6.37, 45.09], [5.78, 8.6, 44.88], [2.45, 8.6, 43.37], [4.99, 6.39, 42.18], [1.66, 6.38, 40.67], [3.73, 8.61, 40.46], [6.78, 8.61, 40.03], [4.53, 6.38, 38.46], [7.58, 6.38, 38.04], [1.92, 8.62, 37.83], [6.32, 8.6, 36.32], [1.13, 6.39, 35.12], [5.53, 6.46, 33.41], [7.65, 8.61, 33.45], [2.9, 8.56, 32.74], [0.65, 6.43, 31.23], [3.88, 6.31, 30.77], [5.55, 8.83, 30.31], [2.08, 9.33, 28.9], [0.86, 10.84, 49.25], [5.49, 10.84, 47.74], [7.62, 13.07, 47.46], [2.9, 13.07, 47.07], [0.66, 10.84, 45.47], [3.71, 10.83, 45.09], [5.78, 13.06, 44.88], [2.45, 13.06, 43.37], [4.99, 10.85, 42.18], [1.66, 10.84, 40.67], [3.73, 13.07, 40.46], [6.78, 13.07, 40.03], [4.53, 10.84, 38.46], [7.58, 10.84, 38.04], [1.92, 13.08, 37.83], [6.32, 13.06, 36.32], [1.13, 10.85, 35.12], [5.48, 10.74, 33.58], [7.51, 13.07, 33.56], [2.89, 13.01, 33.17], [0.58, 10.95, 31.47], [3.61, 10.95, 31.1], [5.69, 13.15, 30.87], [2.55, 13.35, 29.23], [0.86, 1.92, 49.25], [5.49, 1.91, 47.74], [7.62, 4.15, 47.46], [2.9, 4.14, 47.07], [0.66, 1.91, 45.47], [3.71, 1.91, 45.09], [5.78, 4.14, 44.88], [2.45, 4.14, 43.37], [4.99, 1.93, 42.18], [1.66, 1.92, 40.67], [3.73, 4.15, 40.46], [6.78, 4.15, 40.03], [4.53, 1.92, 38.46], [7.58, 1.92, 38.04], [1.92, 4.16, 37.83], [6.32, 4.14, 36.32], [1.13, 1.93, 35.12], [5.44, 1.93, 33.81], [7.56, 4.17, 33.48], [2.87, 4.32, 32.94], [0.61, 1.87, 31.56], [3.6, 1.9, 31.4], [5.74, 3.87, 30.87], [2.35, 3.85, 29.17]], "relaxed_positions_A": [[3.9, 2.26, 6.75], [5.79, 5.53, 6.75], [7.69, 2.26, 6.75], [4.26, 6.93, 7.75], [1.93, 2.89, 7.75], [7.33, 6.93, 7.75], [5.79, 3.35, 7.71], [5.8, 3.35, 10.09], [0.02, 6.68, 10.07], [1.93, 3.37, 10.06], [3.84, 6.68, 10.06], [1.93, 1.12, 10.86], [3.88, 4.46, 10.85], [5.8, 1.14, 10.85], [7.71, 4.46, 10.85], [0.0, 4.46, 13.23], [5.8, 1.12, 13.23], [3.86, 4.46, 13.23], [1.93, 1.12, 13.23], [3.86, 2.23, 14.01], [5.8, 5.58, 14.01], [0.0, 2.23, 14.01], [1.93, 5.58, 14.01], [1.93, 5.58, 16.38], [0.0, 2.23, 16.38], [5.8, 5.58, 16.38], [3.86, 2.23, 16.38], [5.8, 3.35, 17.17], [0.0, 6.69, 17.17], [1.93, 3.35, 17.17], [3.86, 6.69, 17.17], [3.86, 6.69, 19.53], [1.93, 3.35, 19.53], [0.0, 6.69, 19.53], [5.8, 3.35, 19.53], [0.0, 4.46, 20.32], [5.8, 1.12, 20.32], [3.86, 4.46, 20.32], [1.93, 1.12, 20.32], [1.9, 1.1, 22.82], [3.75, 4.4, 22.68], [5.79, 1.21, 22.67], [0.06, 4.38, 22.68], [1.89, 5.59, 23.6], [7.7, 2.21, 23.71], [5.78, 5.52, 23.05], [3.85, 2.2, 23.66], [3.9, 2.16, 26.14], [5.74, 5.52, 25.28], [7.6, 2.2, 26.26], [1.82, 5.61, 26.06], [7.33, -0.26, 26.77], [1.93, 3.33, 26.73], [7.29, 6.58, 26.66], [5.69, 3.72, 26.73], [5.58, 11.9, 28.31], [0.04, 8.95, 6.75], [1.93, 12.22, 6.75], [3.82, 8.95, 6.75], [0.4, 0.23, 7.75], [5.79, 9.58, 7.75], [3.46, 0.23, 7.75], [1.93, 10.04, 7.71], [1.93, 10.04, 10.09], [3.88, 13.37, 10.07], [5.79, 10.07, 10.06], [7.71, 13.37, 10.06], [5.79, 7.81, 10.86], [0.02, 11.15, 10.85], [1.93, 7.83, 10.85], [3.85, 11.15, 10.85], [3.86, 11.15, 13.23], [1.93, 7.81, 13.23], [0.0, 11.15, 13.23], [5.8, 7.81, 13.23], [0.0, 8.92, 14.01], [1.93, 12.27, 14.01], [3.86, 8.92, 14.01], [5.8, 12.27, 14.01], [5.8, 12.27, 16.38], [3.86, 8.92, 16.38], [1.93, 12.27, 16.38], [0.0, 8.92, 16.38], [1.93, 10.04, 17.17], [3.86, 13.38, 17.17], [5.8, 10.04, 17.17], [0.0, 13.38, 17.17], [0.0, 0.0, 19.53], [5.8, 10.04, 19.53], [3.86, 13.38, 19.53], [1.93, 10.04, 19.53], [3.86, 11.15, 20.32], [1.93, 7.81, 20.32], [0.0, 11.15, 20.32], [5.8, 7.81, 20.32], [5.79, 7.83, 22.64], [0.05, 11.11, 22.67], [1.9, 7.8, 22.74], [3.78, 11.14, 22.67], [5.79, 12.29, 23.08], [3.86, 8.91, 23.49], [1.9, 12.26, 23.65], [-0.04, 8.9, 23.57], [7.59, 8.89, 26.01], [1.85, 12.21, 26.11], [3.91, 8.88, 25.87], [5.72, 12.31, 25.31], [4.04, 6.56, 26.52], [5.71, 10.32, 26.53], [4.05, -0.28, 26.78], [1.93, 9.88, 26.6], [5.53, 5.8, 28.28], [0.96, 6.54, 49.32], [5.59, 6.54, 47.81], [7.72, 8.77, 47.53], [3.0, 8.77, 47.14], [0.76, 6.54, 45.54], [3.81, 6.53, 45.16], [5.88, 8.76, 44.95], [2.55, 8.76, 43.44], [5.09, 6.55, 42.25], [1.76, 6.54, 40.74], [3.83, 8.77, 40.53], [6.88, 8.77, 40.11], [4.63, 6.54, 38.53], [7.68, 6.54, 38.11], [2.02, 8.78, 37.9], [6.42, 8.76, 36.39], [1.23, 6.55, 35.2], [5.64, 6.63, 33.51], [7.77, 8.79, 33.31], [3.01, 8.76, 32.66], [0.75, 6.48, 31.28], [3.97, 6.42, 30.76], [5.84, 8.78, 30.45], [2.26, 9.24, 28.98], [0.96, 11.0, 49.32], [5.59, 11.0, 47.81], [7.72, 13.23, 47.53], [3.0, 13.23, 47.14], [0.76, 11.0, 45.54], [3.81, 10.99, 45.16], [5.88, 13.22, 44.95], [2.55, 13.22, 43.44], [5.09, 11.01, 42.25], [1.76, 11.0, 40.74], [3.83, 13.23, 40.53], [6.88, 13.23, 40.11], [4.63, 11.0, 38.53], [7.68, 11.0, 38.11], [2.02, 13.24, 37.9], [6.42, 13.22, 36.39], [1.23, 11.01, 35.2], [5.61, 10.89, 33.58], [7.63, 13.21, 33.56], [3.0, 13.09, 33.17], [0.71, 11.13, 31.45], [3.97, 11.18, 30.82], [5.87, 13.53, 31.05], [2.56, 13.53, 29.41], [0.96, 2.08, 49.32], [5.59, 2.08, 47.81], [7.72, 4.31, 47.53], [3.0, 4.3, 47.14], [0.76, 2.08, 45.54], [3.81, 2.07, 45.16], [5.88, 4.3, 44.95], [2.55, 4.3, 43.44], [5.09, 2.09, 42.25], [1.76, 2.08, 40.74], [3.83, 4.31, 40.53], [6.88, 4.31, 40.11], [4.63, 2.08, 38.53], [7.68, 2.08, 38.11], [2.02, 4.32, 37.9], [6.42, 4.3, 36.39], [1.23, 2.09, 35.2], [5.52, 2.12, 33.95], [7.64, 4.34, 33.52], [2.98, 4.49, 33.05], [0.7, 2.09, 31.67], [3.66, 2.05, 31.49], [5.83, 4.02, 30.96], [2.41, 3.9, 29.19]], "largest_force_eV_per_A": 0.038}, "notes_on_the_results": {"warnings": ["Alone, the slab of AlP has states deep in its gap, as a face that isn't fully reconstructed does. Its bare levels, the dipole and the work may therefore be far from a real surface's, and so may the line-up where the crystals hardly bond.", "The joined cell has rearranged, moving an atom of P in AlP by 2.7 Å, and another search could end elsewhere.", "Alone, the slab of AlP has rearranged, moving an atom of P by 2.3 Å. Its bare levels are that slab's, and the work is measured against it."]}, "run_times": ["structure search with the learned potential PET-MAD and D3 (184 atoms): 556 s on 16 vCPUs (AMD EPYC).", "r²SCAN+rVV10 potentials and edges of a bulk crystal in our DFT code, 2 runs (2 to 8 atoms): 8 to 12 s each on 16 vCPUs (AMD EPYC).", "HSE06 band edges of a bulk crystal in our DFT code, 2 runs (2 to 8 atoms): 4 to 10 s each on 16 vCPUs (AMD EPYC).", "r²SCAN+rVV10 relaxation of a slab in our DFT code, 5 runs (72 to 184 atoms): 55 to 691 s each on 16 vCPUs (Intel Xeon).", "r²SCAN+rVV10 single point of a slab in our DFT code, 5 runs (72 to 184 atoms): 59 to 213 s each on 16 vCPUs (Intel Xeon)."]}